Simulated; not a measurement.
{"series": "The 180° wall on (10-10), the zigzag inversion boundary IDB*, in AlN, with Mg in place of Al paired with O in place of N, neutral, at (0.333, 0.667, 0) and (−0.333, 0.333, 0) of the non-polar parent's cell", "what_changes": "the cell's width", "about": "These values are gathered from the members' own records, and the series may have further members that aren't given here. A pair of members is compared in the methods that have both. The methods disagree on it if two put it in opposite orders, each by more than any stated margin, and it's otherwise too close to tell if one is within that margin. Signs are counted likewise. A percentage is null where the mean size is within the margin. Agreement between methods doesn't show that they're right.", "quantities": [{"quantity": "the defect's binding energy to the wall, in eV", "methods_and_checks": ["Plane-wave PAW DFT at 0 K in the DFT code. The structures are r²SCAN+rVV10's, and the other methods are single points on those, scaled to their own lattices. No measured binding energy was found. In cells of 1.5 to 2.25 times the area, those of 54 cases in wurtzites changed on average by 7% of their mean size (one more took another form), three in PbTiO₃ by 27% and nine in HfO₂ by 23%."], "members": [{"member": "one defect to 93 Å²", "r²SCAN+rVV10": 0.208, "r²SCAN": 0.204, "PBEsol": 0.203, "LDA": 0.21, "HSE06": 0.209}, {"member": "one defect to 185 Å²", "r²SCAN+rVV10": 0.22, "r²SCAN": 0.215, "PBEsol": 0.214, "LDA": 0.221, "HSE06": 0.221}], "agreement": {"margin": 0.02, "all methods": {"on_each_member's_sign": {"agree": 2, "disagree": 0}, "on_each_pair's_order": {"agree": 0, "disagree": 0, "too_close_to_tell": 1}}, "r²SCAN against r²SCAN+rVV10": {"on_each_member's_sign": {"agree": 2, "disagree": 0}, "on_each_pair's_order": {"agree": 0, "disagree": 0, "too_close_to_tell": 1}, "mean_difference": -0.0045, "mean_absolute_difference_as_percent_of_the_mean_size": 2.1, "mean_absolute_difference_in_changes_between_members_as_percent_of_their_mean_size": null}, "PBEsol against r²SCAN+rVV10": {"on_each_member's_sign": {"agree": 2, "disagree": 0}, "on_each_pair's_order": {"agree": 0, "disagree": 0, "too_close_to_tell": 1}, "mean_difference": -0.0055, "mean_absolute_difference_as_percent_of_the_mean_size": 2.6, "mean_absolute_difference_in_changes_between_members_as_percent_of_their_mean_size": null}, "LDA against r²SCAN+rVV10": {"on_each_member's_sign": {"agree": 2, "disagree": 0}, "on_each_pair's_order": {"agree": 0, "disagree": 0, "too_close_to_tell": 1}, "mean_difference": 0.0015, "mean_absolute_difference_as_percent_of_the_mean_size": 0.7, "mean_absolute_difference_in_changes_between_members_as_percent_of_their_mean_size": null}, "HSE06 against r²SCAN+rVV10": {"on_each_member's_sign": {"agree": 2, "disagree": 0}, "on_each_pair's_order": {"agree": 0, "disagree": 0, "too_close_to_tell": 1}, "mean_difference": 0.001, "mean_absolute_difference_as_percent_of_the_mean_size": 0.5, "mean_absolute_difference_in_changes_between_members_as_percent_of_their_mean_size": null}}}, {"quantity": "the highest climb to pass the defect, in the harder direction, less the clean wall's barrier, in eV", "methods_and_checks": ["Plane-wave PAW DFT at 0 K in the DFT code. The structures are r²SCAN+rVV10's, and the other methods are single points on those, scaled to their own lattices. These barriers are for a periodic cell, and none has been checked against a measurement. In AlN eight defects' effects on one changed by 100% of their mean size, on average, in a cell of twice the area. The wall was held flat, so that all the rows of atoms in one plane reverse together. A wall that moves row by row meets lower barriers."], "members": [{"member": "one defect to 93 Å²", "r²SCAN+rVV10": 0.23, "r²SCAN": 0.238, "PBEsol": 0.23, "LDA": 0.212, "HSE06": 0.243}, {"member": "one defect to 185 Å²", "r²SCAN+rVV10": 0.22, "r²SCAN": 0.216, "PBEsol": 0.214, "LDA": 0.221, "HSE06": 0.221}], "agreement": {"margin": 0.02, "all methods": {"on_each_member's_sign": {"agree": 2, "disagree": 0}, "on_each_pair's_order": {"agree": 0, "disagree": 0, "too_close_to_tell": 1}}, "r²SCAN against r²SCAN+rVV10": {"on_each_member's_sign": {"agree": 2, "disagree": 0}, "on_each_pair's_order": {"agree": 0, "disagree": 0, "too_close_to_tell": 1}, "mean_difference": 0.002, "mean_absolute_difference_as_percent_of_the_mean_size": 2.7, "mean_absolute_difference_in_changes_between_members_as_percent_of_their_mean_size": null}, "PBEsol against r²SCAN+rVV10": {"on_each_member's_sign": {"agree": 2, "disagree": 0}, "on_each_pair's_order": {"agree": 0, "disagree": 0, "too_close_to_tell": 1}, "mean_difference": -0.003, "mean_absolute_difference_as_percent_of_the_mean_size": 1.3, "mean_absolute_difference_in_changes_between_members_as_percent_of_their_mean_size": null}, "LDA against r²SCAN+rVV10": {"on_each_member's_sign": {"agree": 2, "disagree": 0}, "on_each_pair's_order": {"agree": 0, "disagree": 0, "too_close_to_tell": 1}, "mean_difference": -0.0085, "mean_absolute_difference_as_percent_of_the_mean_size": 4.2, "mean_absolute_difference_in_changes_between_members_as_percent_of_their_mean_size": null}, "HSE06 against r²SCAN+rVV10": {"on_each_member's_sign": {"agree": 2, "disagree": 0}, "on_each_pair's_order": {"agree": 0, "disagree": 0, "too_close_to_tell": 1}, "mean_difference": 0.007, "mean_absolute_difference_as_percent_of_the_mean_size": 3.1, "mean_absolute_difference_in_changes_between_members_as_percent_of_their_mean_size": null}}}]}